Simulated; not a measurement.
{"formula": "MnNiAl12", "space_group": "Amm2", "property": "orbital make-up of the electronic states", "method": {"name": "r²SCAN, with Löwdin's projections of the states", "program": "our DFT code", "known_error": "In our tests on 61 crystals, our DFT code and VASP agreed within 0.05 eV on a centre and 1 point on a share nine times in ten, but another choice of orbitals often changes a share by 10 to 60% of itself, and typically moves a centre by 0.1 eV, or by 0.3 for an early metal's d and 0.7 for a metal's p."}, "notes": ["Our DFT code projects the states on free atoms' orbitals, made orthogonal by Löwdin's method, and our own script averages over energy, so counts and shares are approximate.", "A shell's centre is the mean energy of the middle 80% of its filled states, over all its element's atoms, and its marks are the means around their 10% and 90% points. Its count includes its share of the bonds, so a formally empty shell has one too.", "Energies are from the Fermi level, and states are counted down to −12 eV, or −17 for Al 3p. A shell may have gaps between its marks, so its centre is a mean and needn't be a level. Weight in a distant band can pull a mark far out, and the centre too.", "Densities of states are of both spins, and are converged to about 5%, except beside narrow peaks and in dips. Those at the Fermi level are averaged over about 0.1 eV, so beside a steep edge they take in its tail.", "The rest of the states lies in shells that aren't named, such as most elements' outer s, or in no orbital, as between the atoms. Most metals' empty p shells aren't projected on, so their neighbours' counts and shares take in part of that weight.", "The remaining notes are on the crystal's structure and ground state.", "r²SCAN can give a metal moments that are too large, or that the real one lacks, and can choose the wrong order."], "values": {"filled_shells": {"Mn 3d": {"electrons_per_atom": 6.2, "centre_eV": -2.14, "lower_mark_eV": -4.0, "upper_mark_eV": -0.7}, "Ni 3d": {"electrons_per_atom": 8.9, "centre_eV": -3.14, "lower_mark_eV": -4.4, "upper_mark_eV": -1.8}, "Al 3p": {"electrons_per_atom": 2.1, "centre_eV": -4.59, "lower_mark_eV": -9.0, "upper_mark_eV": -1.1}}, "states_at_the_fermi_level_per_eV_per_atom": 0.34, "mean_states_per_eV_per_atom_in_ranges_from_the_fermi_level": {"−1.5 to 0 eV": 0.34, "−0.3 to 0 eV": 0.28, "0 to 0.3 eV": 0.43, "0 to 1.5 eV": 0.44}, "shares_at_the_fermi_level_percent": {"Al 3p": 47, "Mn 3d": 16, "Ni 3d": 7, "the rest": 30}, "states_at_the_fermi_level_per_eV_per_atom_of_its_element": {"Mn 3d": 0.75, "Ni 3d": 0.36, "Al 3p": 0.19}}, "structure": {"cell": {"a": 8.714, "b": 7.445, "c": 6.473}, "sites": [["Mn", "2a", 0, 0, 0], ["Ni", "2b", 0.5, 0, 0.0672], ["Al", "4c", 0.1508, 0, 0.6803], ["Al", "4c", 0.3481, 0, 0.3875], ["Al", "4d", 0, 0.18, 0.3304], ["Al", "4e", 0.5, 0.1826, 0.7387], ["Al", "8f", 0.2511, 0.1789, 0.0305]], "relaxed_in": "r²SCAN", "starting_structure": "a guess, made by putting other elements into another crystal's structure, and relaxing or resizing it with learned potentials"}, "ground_state": {"method": "r²SCAN", "program": "our DFT code", "energy_above_hull_meV_per_atom": 44, "magnetic_order": "antiferromagnetic"}, "notes_on_the_results": {"notes": ["Within 1.5 eV of the Fermi level the density of states, per eV and atom and averaged over about 0.1 eV, is highest (0.50) at +0.30 eV. Within 1.5 eV of the Fermi level it is lowest (0.26) at −0.40 eV."]}, "run_times": {"this_property": ["Our DFT code, r²SCAN single point with density of states (28 atoms, 6×6×6 k-mesh, 11×11×11 k-mesh for the density of states, spin-polarised): 3.0 min on 16 vCPUs (AMD EPYC)."]}}